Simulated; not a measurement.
{"subject": "Segregation of Si to the Σ11 (113)[1-10] symmetric tilt boundary of Ir (fcc)", "series": ["Guests at the Σ11 (113)[1-10] symmetric tilt boundary of Ir (fcc), in which the guest changes", "Si at the grain boundaries of Ir (fcc), in which the boundary changes", "Si at the Σ11 (113)[1-10] symmetric tilt boundary of fcc metals, in which the host changes"], "method": "Plane-wave PAW r²SCAN, at a cutoff of 570 eV, with no spin–orbit coupling, zero-point energy or entropy. The periodic cell has 154 sites and one guest for every 0.86 nm² of the boundary, 9.0 Å from its images. Its size is fixed, and its second boundary, whose atoms are held, is 12.9 Å away. The learned potential PET-MAD proposed forms at the boundary from 46 starts. r²SCAN relaxed 5 of those forms, mostly the likeliest to be lowest. The perfect crystal, in a cell of 108 sites, was searched likewise. The starts had the guest both on sites and in holes, and an atom that it replaces goes to the perfect crystal. A guest beside a vacancy wasn't tried, and a large one may lie lower there. Relaxations ran to 0.015 eV/Å, looser than the program's default, on 4 k-points with a Gaussian smearing of 0.25 eV. Each energy is a single point on 28 k-points, at a smearing of 0.15 eV, with a search for lower electronic states, extrapolated to no smearing. In those the program solves a few k-points and interpolates to the rest, which isn't its default, and the search's trials take a coarser mesh. The other cells' meshes are about as dense. The other methods are such single points on r²SCAN's lowest structures, scaled to their own volume of Ir: PBEsol (330 eV, lengths × 0.9959) and RPBE (330 eV, lengths × 1.011). Neighbours are an element's atoms up to 1.25 times as far as its nearest. A segregation energy is a form's energy less that of the guest's lowest form in the perfect crystal, so a negative one means that the boundary binds it. Whether the guest would dissolve or precipitate isn't tested.", "known_errors": "In our tests on 14 cases in metals, twice the area moved the lowest segregation energy by 0.04 eV on average (6% of the mean size, and at most 0.20 eV), and the change in the work of separation by 0.05 eV on average (5% of the mean size, and at most 0.39 eV). Harder searches on other potentials found a form over 0.05 eV lower, in the bulk or at the boundary, in none of 40 random cases, and on the faces in 1 of 40.", "lab_check": "This sort missed its lab check, of segregation energies in metals. Differences between guests' enthalpies in one metal were off by 0.43 eV, or 139% of their measured size. The median of three of our higher-energy boundaries stood for a polycrystal. Ours is the lowest site's energy at 0 K, while a measurement is made hot, and averages over many sites.", "clean_boundary": {"method": "r²SCAN", "crystal": "fcc", "sigma": 11, "disorientation_deg": 50.48, "energy_J_m2": 0.605, "excess_volume_A": 0.13, "work_of_separation_J_m2": 5.66, "roomiest_hole_radius_A": 2.08, "roomiest_hole_radius_in_the_bulk_A": 1.92, "repeat_in_coincidence_cells": 1, "found_by": "A search of 2,755 trials on interatomic potentials, ranked by the learned PET-MAD, varied the grains' slide, the boundary's number of atoms and its repeat, at the crystal's composition. r²SCAN relaxed the lowest candidates, and this is the lowest of those that ended soundly, or the simplest that ties with it."}, "in_the_perfect_crystal": [{"form": "in place of Ir", "r²SCAN": {"site_without_the_guest": {"neighbours": "12 Ir at a mean 2.72 Å", "Voronoi_volume_A3": 14.2}, "guest_to_neighbours_A": {"Ir": [2.7, 2.7, 2.7, 2.7, 2.7, 2.7, 2.7, 2.7, 2.7, 2.7, 2.7, 2.7]}, "guest_Voronoi_volume_A3": 13.9, "largest_move_of_the_host_A": 0.02, "guest_Bader_charge_e": 1.0}}], "at_the_boundary": [{"form": "in place of Ir, 1.3 Å from the plane", "such_places_per_nm2": 16.32, "r²SCAN": {"site_without_the_guest": {"neighbours": "11 Ir at a mean 2.70 Å", "Voronoi_volume_A3": 14.6}, "guest_to_neighbours_A": {"Ir": [2.44, 2.62, 2.62, 2.62, 2.64, 2.64, 2.71, 2.72, 2.78, 2.79, 2.84]}, "guest_Voronoi_volume_A3": 14.1, "largest_move_of_the_host_A": 0.17, "guest_Bader_charge_e": 1.14, "segregation_energy_eV": -0.54}}, {"form": "in place of Ir, 3.6 Å from the plane (the tightest site)", "such_places_per_nm2": 16.32, "r²SCAN": {"site_without_the_guest": {"neighbours": "12 Ir at a mean 2.71 Å", "Voronoi_volume_A3": 14.1}, "guest_to_neighbours_A": {"Ir": [2.65, 2.65, 2.66, 2.67, 2.67, 2.67, 2.67, 2.71, 2.71, 2.75, 2.75, 2.75]}, "guest_Voronoi_volume_A3": 13.8, "largest_move_of_the_host_A": 0.05, "guest_Bader_charge_e": 1.01, "segregation_energy_eV": -0.03}}, {"form": "in place of Ir, 2.3 Å from the plane", "such_places_per_nm2": 16.32, "r²SCAN": {"site_without_the_guest": {"neighbours": "12 Ir at a mean 2.72 Å", "Voronoi_volume_A3": 14.3}, "guest_to_neighbours_A": {"Ir": [2.56, 2.59, 2.59, 2.7, 2.7, 2.7, 2.7, 2.77, 2.78, 2.78, 2.78, 2.78]}, "guest_Voronoi_volume_A3": 13.9, "largest_move_of_the_host_A": 0.1, "guest_Bader_charge_e": 1.05, "segregation_energy_eV": 0.03}}, {"form": "in place of Ir, on the plane (the roomiest site)", "such_places_per_nm2": 8.16, "r²SCAN": {"site_without_the_guest": {"neighbours": "12 Ir at a mean 2.75 Å", "Voronoi_volume_A3": 15.0}, "guest_to_neighbours_A": {"Ir": [2.63, 2.63, 2.69, 2.69, 2.69, 2.7, 2.71, 2.71, 2.88, 2.89, 2.89, 2.9]}, "guest_Voronoi_volume_A3": 14.9, "largest_move_of_the_host_A": 0.03, "guest_Bader_charge_e": 0.92, "segregation_energy_eV": 0.11}}, {"form": "interstitial, on the plane", "such_places_per_nm2": 8.16, "r²SCAN": {"nearest_site_of_the_clean_cell_A": 2.01, "guest_to_neighbours_A": {"Ir": [2.25, 2.25, 2.28, 2.28, 2.28, 2.28, 2.61, 2.62]}, "guest_Voronoi_volume_A3": 10.6, "largest_move_of_the_host_A": 0.24, "guest_Bader_charge_e": 2.19, "segregation_energy_eV": 1.2}}], "lowest_form": {"segregation_energy_eV": {"r²SCAN": -0.54, "PBEsol": -0.54, "RPBE": -0.52}, "agreement": "The methods agree on the sign. In r²SCAN, PBEsol and RPBE the boundary binds the guest. They span 0.02 eV, or 4% of the largest."}, "cohesion": {"method": "The cell is parted at the weakest cut that was found for the clean boundary (others may be as weak) by 13 Å of vacuum, with a dipole correction, and relaxed. The change in the work of separation is the guest's energy on the faces less that in its lowest form at the boundary (Rice and Wang's measure), so a positive one strengthens it and a negative one embrittles it. This is ideal brittle parting, with no plasticity, and it matters only as far as the guest gathers there. r²SCAN relaxed 3 of the potential's forms on the faces.", "lab_check": "This sort passed its lab check, of the sign of a guest's effect on cohesion in metals. Most of those measurements are loose, and the size of the change is unchecked.", "with_the_guest_in_its_lowest_form_on_or_just_under_either_face": {"form": "added, 0.9 Å beyond the outermost plane of a face", "r²SCAN": {"guest_to_neighbours_A": {"Ir": [2.4, 2.41, 2.5, 2.5, 2.66]}, "largest_move_of_the_host_A": 0.11, "guest_Bader_charge_e": 0.87, "change_in_work_function_eV": -0.04, "segregation_energy_eV": -1.89}, "change_in_work_of_separation_eV_per_guest": {"r²SCAN": -1.35, "PBEsol": -1.33, "RPBE": -1.19}, "at_this_coverage": {"r²SCAN": {"J_m2": -0.25, "percent_of_the_clean_work": -4.5}}, "agreement": "The methods agree on the sign. In r²SCAN, PBEsol and RPBE it lowers the work of separation of the boundary. They span 0.16 eV, or 12% of the largest."}, "with_the_guest_left_where_that_cut_finds_it": {"form": "in place of Ir, in the outermost plane of a face", "r²SCAN": {"site_without_the_guest": {"neighbours": "7 Ir at a mean 2.64 Å"}, "guest_to_neighbours_A": {"Ir": [2.5, 2.5, 2.56, 2.56, 2.62, 2.73, 2.74]}, "largest_move_of_the_host_A": 0.04, "guest_Bader_charge_e": 0.75, "change_in_work_function_eV": -0.09, "segregation_energy_eV": -1.36}, "change_in_work_of_separation_eV_per_guest": {"r²SCAN": -0.83, "PBEsol": -0.88, "RPBE": -0.74}, "at_this_coverage": {"r²SCAN": {"J_m2": -0.15, "percent_of_the_clean_work": -2.7}}, "agreement": "The methods agree on the sign. In r²SCAN, PBEsol and RPBE it lowers the work of this parting, which isn't the easiest. They span 0.14 eV, or 16% of the largest."}}, "structure": {"about": "The lowest form at the boundary, relaxed in r²SCAN, in Å, from the guest outwards. The boundary is normal to z.", "cell": [[9.516, -4.509, 0.0], [0.0, 9.017, 0.0], [0.0, 0.0, 25.764]], "atoms": "Si 0.00 0.00 0.00; Ir 0.00 0.04 2.44; Ir 1.34 2.01 -1.00; Ir -1.35 2.01 -1.00; Ir 0.00 -2.43 -0.99; Ir 1.35 -0.42 -2.23; Ir -1.35 -0.42 -2.23; Ir 2.71 -0.03 0.02; Ir -2.72 -0.03 0.02; Ir -1.38 -2.03 1.31; Ir 1.39 -2.03 1.31; Ir 0.00 2.51 1.33; Ir 0.00 1.64 -3.36; Ir -2.72 0.00 2.60; Ir 2.72 0.01 2.60; Ir 2.71 -2.46 -1.03; Ir -2.71 -2.46 -1.03; Ir -2.72 2.47 1.31; Ir 2.72 2.47 1.31; Ir 0.00 -2.45 3.63; Ir -1.35 2.04 3.64; Ir 1.35 2.04 3.65; Ir 0.00 -0.82 -4.54; Ir 2.72 1.63 -3.37; Ir -2.72 1.63 -3.37; Ir 1.35 -2.87 -3.37; Ir -1.35 -2.87 -3.37; Ir 0.00 4.08 -2.23; Ir 4.07 2.04 -1.02; Ir -4.07 2.04 -1.03; Ir -4.08 -0.42 -2.24; Ir 4.08 -0.42 -2.24; Ir 1.36 -4.51 0.02; Ir -1.36 4.51 0.02; Ir -4.08 -2.03 1.32; Ir 4.09 -2.03 1.31; Ir 1.35 -0.42 4.86; Ir -1.35 -0.42 4.86; Ir 2.71 -2.46 3.66; Ir -2.71 -2.46 3.66; Ir 2.72 -0.83 -4.55; Ir -2.73 -0.83 -4.55; Ir 1.36 -4.50 2.61; Ir -1.36 4.52 2.61; Ir -2.71 4.09 -2.24; Ir -4.08 2.04 3.66; Ir 4.08 2.04 3.66; Ir 1.36 1.22 -5.70; Ir -1.36 1.22 -5.70; Ir 1.36 3.68 -4.54; Ir -1.36 3.68 -4.55; Ir 4.07 -2.88 -3.37; Ir 2.71 -4.92 -2.24; Ir 4.07 -4.51 0.02; Ir -4.07 4.51 0.02; Ir 0.00 1.64 6.00; Ir 0.00 4.09 4.87; Ir -4.08 -0.41 4.87; Ir 4.08 -0.41 4.87; Ir 0.00 -3.28 -5.70; Ir 4.07 -4.51 2.61; Ir -4.07 4.51 2.61; Ir 1.35 -2.87 6.00; Ir -1.36 -2.87 6.00; Ir -2.72 1.64 6.00; Ir 2.72 1.64 6.00; Ir -2.72 4.09 4.87; Ir 1.35 -1.24 -6.87; Ir -4.08 1.22 -5.70; Ir -1.36 -1.24 -6.87; Ir 4.08 1.22 -5.70; Ir 2.72 -3.29 -5.70; Ir -4.08 3.68 -4.55; Ir 0.00 -0.82 7.17; Ir 2.72 -4.92 4.87; Ir 0.00 3.27 -6.87; Ir 2.71 -0.82 7.17; Ir -2.72 -0.82 7.17; Ir 4.08 -2.87 6.01; Ir 0.00 0.82 -8.01; Ir 4.07 -1.24 -6.86; Ir -4.07 -1.24 -6.86; Ir -2.72 3.27 -6.87; Ir -4.07 6.14 -3.37; Ir 4.08 -5.34 -4.55; Ir -1.36 3.69 7.18; Ir 1.36 3.69 7.18; Ir 2.72 0.82 -8.01; Ir -2.72 0.82 -8.01; Ir 1.36 1.23 8.33; Ir -1.36 1.23 8.33; Ir -2.72 5.73 -5.70; Ir 1.36 -3.69 -8.01; Ir -1.36 -3.69 -8.01; Ir 0.00 -3.28 8.33; Ir -4.08 3.69 7.18; Ir -4.08 1.23 8.33; Ir 4.08 1.23 8.33; Ir 2.72 -3.28 8.33; Ir 2.72 -5.75 -6.87; Ir 0.00 -1.64 -9.22; Ir -4.08 6.15 6.01; Ir -1.36 -1.24 9.50; Ir 1.36 -1.24 9.50; Ir 4.08 -3.69 -8.01; Ir -2.72 -1.64 -9.22; Ir -1.36 2.87 -9.22; Ir 1.36 2.87 -9.22; Ir 2.72 -1.64 -9.23; Ir 4.08 -5.33 7.18; Ir 0.00 3.27 9.50; Ir 1.36 0.40 -10.28; Ir -1.36 0.40 -10.28; Ir -4.07 -1.24 9.49; Ir 4.07 -1.23 9.49; Ir -2.72 3.27 9.50; Ir -4.08 5.33 -8.01; Ir -2.72 5.74 8.33; Ir -4.08 2.87 -9.22; Ir 0.00 0.82 10.64; Ir 2.72 0.82 10.64; Ir -2.72 0.82 10.64; Ir 4.08 0.40 -10.28; Ir -4.08 0.40 -10.28; Ir 0.00 -4.11 -10.28; Ir -1.36 -3.69 10.64; Ir 1.36 -3.69 10.64; Ir 2.72 -4.11 -10.28; Ir 2.72 -5.75 9.50; Ir -2.72 4.91 -10.28; Ir 4.08 -6.15 -9.22; Ir 0.00 2.43 -11.57; Ir 1.36 -2.08 -11.57; Ir -1.36 -2.08 -11.57; Ir 0.00 -1.64 11.85; Ir 4.08 -3.69 10.64; Ir 2.72 2.43 -11.57; Ir -2.72 2.43 -11.57; Ir 2.72 -1.64 11.85; Ir -2.72 -1.64 11.85; Ir -1.36 2.87 11.85; Ir 1.36 2.87 11.85; Ir 4.08 -2.08 -11.57; Ir -4.08 -2.08 -11.57; Ir -4.08 5.33 10.64; Ir -4.08 2.87 11.85; Ir 1.36 0.40 -12.86; Ir -1.36 0.40 -12.86; Ir 4.08 0.40 -12.86; Ir -4.08 0.40 -12.86; Ir 0.00 -4.11 -12.86; Ir 2.72 -4.11 -12.86; Ir 4.08 -6.15 11.85; Ir -2.72 4.91 -12.86"}, "run_times": ["relaxations with the learned potential PET-MAD, which propose the guest's sites, 3 runs (108 to 154 atoms): 82 to 305 s each on 16 vCPUs (AMD EPYC).", "r²SCAN relaxation, 3 runs (108 to 109 atoms): 135 to 158 s each on 8 vCPUs (AMD EPYC).", "r²SCAN single point, with a search for lower electronic states, in the DFT code, 2 runs (108 atoms): 302 s each on 16 vCPUs (AMD EPYC).", "PBEsol stresses of the perfect crystal, for its lattice, in the DFT code (1 atoms): 5 s on 16 vCPUs (AMD EPYC).", "PBEsol single point, with a search for lower electronic states, in the DFT code, 2 runs (108 atoms): 121 to 139 s each on 8 vCPUs (AMD EPYC).", "RPBE stresses of the perfect crystal, for its lattice, in the DFT code (1 atoms): 5 s on 16 vCPUs (AMD EPYC).", "RPBE single point, with a search for lower electronic states, in the DFT code, 2 runs (108 atoms): 145 to 169 s each on 8 vCPUs (AMD EPYC).", "r²SCAN relaxation, 2 runs (154 atoms): 14 to 15 s each on one H100.", "r²SCAN relaxation, 3 runs (154 atoms): 16 to 20 s each on one H200.", "r²SCAN relaxation, 7 runs (154 to 155 atoms): 202 to 590 s each on 16 vCPUs (AMD EPYC, Intel Xeon).", "r²SCAN single point, with a search for lower electronic states, in the DFT code, 2 runs (154 atoms): 69 to 71 s each on one H100.", "r²SCAN single point, with a search for lower electronic states, in the DFT code, 7 runs (154 to 155 atoms): 67 to 116 s each on one H200.", "PBEsol single point, with a search for lower electronic states, in the DFT code, 2 runs (154 atoms): 556 to 652 s each on 16 vCPUs (AMD EPYC).", "RPBE single point, with a search for lower electronic states, in the DFT code, 2 runs (154 atoms): 655 to 777 s each on 16 vCPUs (AMD EPYC).", "PBEsol single point, with a search for lower electronic states, in the DFT code, 3 runs (154 to 155 atoms): 31 to 40 s each on one H200.", "RPBE single point, with a search for lower electronic states, in the DFT code, 3 runs (154 to 155 atoms): 31 to 35 s each on one H200."]}